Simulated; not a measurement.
{"material": "I4/mmm Gd₂BiO₂(103) on C2/c CaGa₄O₇(100)", "family": "metals on semiconductors and insulators", "design": {"substrate": "CaGa4O7", "film": "Gd2BiO2", "fit": 1}, "method": "One abrupt interface between two stoichiometric slabs in vacuum, at 0 K, with the film strained to the substrate. Indices are on the axes of each space group's standard setting. Each crystal was relaxed beforehand in r²SCAN+rVV10 in VASP. The learned potential PET-MAD ranked its faces and endings, and with D3 chose the arrangement, and but for magnetic metals and some other magnets set the film's thinning and inner displacements and each slab's far face, which DFT holds as they are. r²SCAN+rVV10 in our DFT code (PAW, 480 eV, dipole correction) relaxed up to 6 Å on each side of the interface, and the same atoms of each slab alone, for up to three pairs of endings. The values are those of the pair with the highest work of separation less the cost of its two cuts, which is the potential's less what the bare slabs gain in DFT. Band edges are those of the unstrained bulk crystals in HSE06, plus any spin–orbit shift from r²SCAN in VASP, lined up by the atoms' potentials in each slab's middle, and followed to the interface along any field there.", "check_against_measurements": {"summary": "The barriers were compared with published measurements on 249 pairs, whatever face was measured and with a pair's two barriers related by its measured gap, and were 0.45 eV off for electrons and 0.53 for holes (root mean square), with the largest misses on wide gaps. Their differences between two substrates under one metal beat predicting none, though for electrons only narrowly without the gaps of over 5 eV, but those between two metals on one substrate didn't: they were 0.44 eV off against 0.38, though 70% of those measured at 0.2 eV or more had the right sign. The works were compared with those of 62 pairs, mostly from liquid drops on ceramics or glass and then raised by 28% (the median by which the solid metals' calculated surface energies exceed their liquids' measured surface tensions), and were 0.76 J/m² too high on average, most of all on nitrides, SiC and diamond, and their differences were worse than predicting none (1.04 against 0.54 J/m²). The dipole is unchecked. Where two metals' barriers were calculated to differ by 0.65 eV or more, the measured difference was typically a third of that, so a ranking of metals is the calculation's, and may not hold in real contacts. The 25 electron barriers that were calculated at 0.6 eV or less, with 1.5 eV or more for holes, were 0.5 eV too low on average. About a fifth of the library was added after this comparison: most of its magnets, ordered alloys and semimetals, every crystal of over 24 atoms, and those with Pr, Nd or a noble gas. Eleven electron barriers with those metals, seven of them Cr's, were then 0.77 eV off, or 0.43 without Cr on BN, which was 2.2 eV too low. Three more were stopped unfinished.", "properties": {"electron barrier": {"bar": "missed, with an error in a change of substrate of 0.63 eV, against a bar of 0.40 and 1.31 for predicting no change", "least_change_taken_as_resolved": "0.65 eV"}, "hole barrier": {"bar": "missed, with an error in a change of substrate of 0.80 eV, against a bar of 0.40 and 1.71 for predicting no change", "least_change_taken_as_resolved": "0.8 eV"}}, "failed": {"a barrier's change between two metals on one substrate": "an error of 0.44 eV, against a bar of 0.40 and 0.38 for predicting no change", "work of separation": "an error in a change of 1.04 J/m², against a bar of 0.45 and 0.54 for predicting no change"}}, "known_limit": "Against measurements of liquid metals on crystals with a gap, this method's works of separation did worse than predicting no change. They are those of ideal, clean faces, and can be many times the measured ones, above all on diamond, SiC and nitrides. Where our DFT code holds a lanthanide's 4f shell in the core, it uses pslibrary's PAW files with an added f projector. That projector was set by agreement with VASP, so a repeat in VASP isn't wholly independent.", "warnings": ["The 4f electrons of Gd are held in the core, as for a trivalent atom, by pslibrary's PAW files with an added f projector that was set by agreement with VASP.", "Nothing tests how far the two crystals would react in time, or whether this interface could be grown. Other faces, endings or oxygen contents can give very different values."], "caution": "Some of these results are doubtful; see the notes after them.", "substrate": {"formula": "CaGa4O7", "space_group": "C2/c", "lattice_lengths_A": [13.099, 9.117, 5.619], "face": "(100)", "cells_in_the_ending": 1, "outer_planes_before_relaxing": "O₂, Ga₂ at 0.4 Å, Ga₂O₄ at 1.0 Å, Ca₂O₂ at 2.4 Å", "on_the_relaxed_bare_face": "each element's outermost atom lies at a depth of 0.0 Å for O, 0.7 Å for Ga and 2.3 Å for Ca", "hse06_gap_eV": 4.48, "r2scan_rvv10_gap_without_spin_orbit_coupling_eV": 3.27, "spin_orbit_coupling_included": true, "bare_ionisation_energy_eV": 8.28, "bare_electron_affinity_eV": 3.8}, "film": {"formula": "Gd2BiO2", "space_group": "I4/mmm", "lattice_lengths_A": [3.882, 3.882, 13.511], "face": "(103)", "cells_in_the_ending": 1, "outer_planes_before_relaxing": "O, Gd₂Bi at 0.7 Å, O at 1.5 Å, O at 2.9 Å", "on_the_relaxed_bare_face": "each element's outermost atom lies at a depth of 0.0 Å for O, 0.7 Å for Bi and 0.8 Å for Gd", "note": "The lattice lengths are the unstrained crystal's, and the bare levels the strained film's.", "bare_work_function_eV": 3.96}, "fit": "3 cells of Gd₂BiO₂(103) on 2 of CaGa₄O₇(100), with [33-1] along [01-1], in 102.5 Å² and 204 atoms; the film is strained by +2.2% and −3.5% in the plane and +0.9% along its normal", "values": {"electron_barrier_eV": 1.15, "hole_barrier_eV": 3.34, "work_of_separation_J_per_m2": 1.83, "shortest_distance_across_A": 1.9, "interface_dipole_eV": -0.98}, "standard_errors": {}, "definitions": {"electron_barrier_eV": "The substrate's conduction edge less the Fermi level.", "hole_barrier_eV": "The Fermi level less the substrate's valence edge.", "work_of_separation_J_per_m2": "The energy to part the interface into two relaxed slabs, with the film still strained.", "shortest_distance_across_A": "The shortest distance between an atom of the substrate and one of the film.", "interface_dipole_eV": "How far joining raises the film's levels against the substrate's, from where a common vacuum level puts them."}, "search": ["the learned potential PET-MAD, with D3's dispersion, relaxed 32 placings of 3 pairs of endings, and has a work of separation of 1.88 J/m² for this one", "CaGa₄O₇ ends, before relaxing and in one cell of its face, in O₂, Ga₂ at 0.4 Å, Ga₂O₄ at 1.0 Å, Ca₂O₂ at 2.4 Å", "Gd₂BiO₂ ends, before relaxing and in one cell of its face, in O, Gd₂Bi at 0.7 Å, O at 1.5 Å, O at 2.9 Å", "the potential has no spin, and was given Y in place of Gd"], "other_endings": ["in the same DFT with CaGa₄O₇ ending in CaO, Ga₂O₄ at 1.5 Å, Ga₂ at 2.0 Å, O₂ at 2.4 Å (the cut goes through a plane of Ca₂O₂, and leaves it partly filled, with CaO), which ranks 0.45 J/m² behind: electron barrier 0.36 eV, hole barrier 4.12 eV, dipole +0.75 eV and work of separation 1.23 J/m², with a bare ionisation energy of 7.33 eV for CaGa₄O₇ and Gd–O nearest across (its joined cell's furthest atom, of Gd, moved 1.20 Å; less sure, for charge in r²SCAN's own bands and a rearranged joined cell)", "in the same DFT with CaGa₄O₇ ending in Ca₂O₂, Ga₂O₄ at 1.5 Å, Ga₂ at 2.0 Å, O₂ at 2.4 Å, which ranks 0.48 J/m² behind: electron barrier 0.47 eV, hole barrier 4.01 eV, dipole +1.75 eV and work of separation 1.39 J/m², with a bare ionisation energy of 6.23 eV for CaGa₄O₇ and O–Ca nearest across (its joined cell's furthest atom, of Ca, moved 1.03 Å; less sure, for charge in r²SCAN's own bands)"], "bonding": "shortest distance across 1.90 Å (O–Ga, the film's atom first); contacts within 1.17 times their covalent radii and 0.7 Å of both atoms' shortest: O–Ga 2.0 per nm² at 1.90–1.94 Å, Gd–O 5.9 per nm² at 2.20–2.80 Å, Bi–Ga 2.0 per nm² at 2.76–2.79 Å", "structure": {"cell_A": [[5.619, 9.117, 0.0], [-5.619, 9.117, 0.0], [0.0, 0.0, 43.2]], "symbols": "O O Ga Ga Ga Ga O O O O Ca Ca O O O O O O Ga Ga Ga Ga O O O O Ga Ga Ga Ga O O O O Ca Ca O O O O O O Ga Ga Ga Ga O O O O Ga Ga Ga Ga O O O O Ca Ca O O O O O O Ga Ga Ga Ga O O O O Ga Ga Ga Ga O O O O Ca Ca O O O O O O Ga Ga Ga Ga O O O O Ga Ga Ga Ga O O O O Ca Ca O O O O O O Ga Ga Ga Ga O O O O Ga Ga Ga Ga O O O O Ca Ca O O O O O O Ga Ga Ga Ga O O O Gd Bi Gd O O Gd Bi Gd O O Gd Bi Gd O O Gd Bi Gd O O Gd Bi Gd O O Gd Bi Gd O O Gd Bi Gd O O Gd Bi Gd O O Gd Bi Gd O O Gd Bi Gd O O Gd Bi Gd O O Gd Bi Gd O", "substrate_atoms": 144, "positions_from_the_learned_potential_A": [[2.09, 5.29, 7.02], [-0.72, 12.94, 7.03], [0.72, 8.23, 7.72], [-2.09, 10.0, 7.72], [0.45, 5.01, 7.7], [-2.36, 13.22, 7.69], [2.48, 8.51, 7.84], [-0.33, 9.72, 7.84], [-0.23, 15.89, 7.9], [-3.04, 11.46, 7.9], [0.81, 2.08, 9.36], [3.62, 7.04, 9.36], [0.5, 4.29, 9.46], [-2.31, 13.94, 9.46], [-1.01, 11.34, 10.73], [1.8, 6.89, 10.73], [-3.57, 9.74, 10.74], [4.85, 8.5, 10.74], [-1.47, 13.1, 10.83], [1.34, 5.13, 10.83], [-1.85, 9.87, 11.37], [0.96, 8.36, 11.37], [-3.16, 13.1, 11.78], [-0.35, 14.26, 11.78], [-1.88, 9.7, 13.24], [0.93, 8.54, 13.24], [-3.27, 12.89, 13.65], [-0.46, 14.46, 13.65], [-3.53, 9.69, 14.15], [4.89, 8.54, 14.15], [-1.54, 13.08, 14.23], [1.26, 5.16, 14.23], [-4.13, 11.39, 14.24], [-1.32, 15.96, 14.24], [2.53, 6.43, 15.68], [-0.28, 11.8, 15.68], [2.53, 8.78, 15.68], [-0.28, 9.46, 15.68], [0.76, 6.84, 17.12], [-2.05, 11.39, 17.12], [-1.82, 14.28, 17.12], [0.99, 3.96, 17.12], [0.17, 8.54, 17.21], [-2.64, 9.69, 17.21], [-0.09, 14.46, 17.7], [-2.9, 12.89, 17.7], [4.14, 8.54, 18.11], [-4.29, 9.7, 18.11], [-0.19, 14.26, 19.58], [-3.0, 13.05, 19.59], [4.0, 8.25, 19.94], [-4.43, 9.9, 19.97], [-1.85, 14.21, 20.47], [0.97, 3.99, 20.51], [0.03, 8.65, 20.66], [-2.78, 9.55, 20.72], [3.09, 6.76, 20.47], [0.35, 2.29, 20.52], [-1.32, 10.87, 22.0], [1.42, 7.36, 21.97], [-1.44, 13.24, 22.01], [1.43, 4.97, 22.03], [-3.24, 11.44, 23.23], [-0.58, 15.93, 22.82], [-0.25, 9.56, 23.84], [2.68, 8.52, 23.69], [2.11, 4.1, 23.51], [-0.82, 14.24, 23.41], [-4.28, 10.2, 24.03], [4.49, 8.21, 23.83], [0.61, 4.58, 24.6], [-2.23, 14.0, 24.68], [2.09, 14.41, 7.02], [-0.72, 3.83, 7.03], [-4.9, 8.23, 7.72], [3.53, 10.0, 7.72], [0.45, 14.13, 7.7], [-2.36, 4.1, 7.69], [-3.14, 8.51, 7.84], [-0.33, 0.6, 7.84], [-0.23, 6.77, 7.9], [2.58, 11.46, 7.9], [0.81, 11.19, 9.36], [-2.0, 7.04, 9.36], [0.5, 13.41, 9.46], [-2.31, 4.82, 9.46], [-1.01, 2.23, 10.73], [-3.82, 6.89, 10.73], [2.04, 9.74, 10.74], [-0.77, 8.5, 10.74], [-1.47, 3.98, 10.83], [1.34, 14.25, 10.83], [3.77, 9.87, 11.37], [-4.66, 8.36, 11.37], [2.46, 13.1, 11.78], [-0.35, 5.14, 11.78], [3.73, 9.7, 13.24], [-4.69, 8.54, 13.24], [2.35, 12.89, 13.65], [-0.46, 5.34, 13.65], [2.08, 9.69, 14.15], [-0.73, 8.54, 14.15], [-1.54, 3.96, 14.23], [1.26, 14.28, 14.23], [1.49, 11.39, 14.24], [-1.32, 6.84, 14.24], [-3.09, 6.43, 15.68], [-0.28, 2.69, 15.68], [-3.09, 8.78, 15.68], [5.34, 9.46, 15.68], [0.76, 15.96, 17.12], [3.57, 11.39, 17.12], [-1.82, 5.16, 17.12], [0.99, 13.08, 17.12], [0.17, 17.66, 17.21], [2.98, 9.69, 17.21], [-0.09, 5.34, 17.7], [2.72, 12.89, 17.7], [-1.48, 8.54, 18.11], [1.33, 9.7, 18.11], [-0.16, 5.16, 19.57], [2.65, 13.02, 19.58], [-1.62, 8.3, 19.96], [1.18, 9.92, 19.95], [-1.82, 5.1, 20.45], [1.0, 13.11, 20.45], [0.09, 17.63, 20.5], [2.84, 9.54, 20.61], [-2.49, 6.77, 20.42], [0.34, 11.43, 20.51], [4.1, 10.97, 21.83], [-4.19, 7.3, 21.85], [-1.26, 4.14, 21.91], [1.5, 14.03, 21.96], [2.14, 11.31, 23.13], [-0.69, 6.88, 22.99], [-0.24, 0.6, 23.27], [-3.3, 8.53, 23.98], [1.99, 13.09, 23.48], [-0.7, 5.09, 23.38], [1.58, 9.94, 24.23], [-1.42, 8.14, 24.06], [0.49, 13.53, 24.5], [-2.24, 4.72, 24.41], [-1.97, 7.2, 36.18], [-1.98, 9.27, 35.31], [-1.98, 3.23, 35.46], [-0.1, 6.36, 35.43], [-0.1, 8.41, 34.61], [-1.97, 9.72, 33.17], [-0.1, 2.74, 32.48], [-1.97, 5.78, 32.54], [-0.1, 8.88, 32.38], [3.64, 11.0, 31.68], [-0.12, 3.26, 30.27], [-0.11, 5.36, 29.56], [-2.16, 8.41, 29.53], [3.62, 11.52, 29.52], [-2.0, 4.5, 28.71], [-0.12, 5.91, 27.42], [-0.03, 8.05, 26.98], [-2.02, 10.73, 26.94], [-1.94, 5.09, 26.52], [-1.72, 7.33, 25.76], [1.77, 7.2, 36.18], [1.77, 9.27, 35.31], [1.76, 3.23, 35.46], [3.64, 6.36, 35.43], [3.64, 8.41, 34.61], [1.77, 9.72, 33.17], [-1.98, 11.86, 32.48], [1.77, 5.78, 32.54], [3.64, 8.88, 32.38], [-3.85, 11.0, 31.68], [-1.95, 12.44, 30.34], [-1.95, 14.52, 29.56], [1.81, 8.25, 29.8], [-3.81, 11.61, 29.55], [1.8, 4.57, 28.78], [-1.9, 15.08, 27.39], [3.58, 8.08, 26.89], [1.92, 10.94, 26.77], [1.8, 5.18, 26.47], [1.75, 7.35, 26.13], [-0.1, 16.32, 36.18], [5.52, 9.27, 35.31], [-0.11, 12.35, 35.46], [-3.85, 6.36, 35.43], [-3.85, 8.41, 34.61], [-0.1, 0.61, 33.17], [1.77, 11.86, 32.48], [-0.1, 14.89, 32.54], [-3.85, 8.88, 32.38], [-0.1, 11.0, 31.68], [1.78, 12.41, 30.29], [1.76, 14.5, 29.45], [-0.01, 17.49, 29.57], [-0.1, 11.54, 29.53], [-0.08, 13.61, 28.72], [1.69, 15.05, 27.09], [-3.89, 7.95, 26.18], [0.55, 1.86, 26.57], [-0.22, 14.0, 26.51], [-0.4, 16.73, 25.52]], "relaxed_positions_A": [[2.09, 5.29, 7.02], [-0.72, 12.94, 7.03], [0.72, 8.23, 7.72], [-2.09, 10.0, 7.72], [0.45, 5.01, 7.7], [-2.36, 13.22, 7.69], [2.48, 8.51, 7.84], [-0.33, 9.72, 7.84], [-0.23, 15.89, 7.9], [-3.04, 11.46, 7.9], [0.81, 2.08, 9.36], [3.62, 7.04, 9.36], [0.5, 4.29, 9.46], [-2.31, 13.94, 9.46], [-1.01, 11.34, 10.73], [1.8, 6.89, 10.73], [-3.57, 9.74, 10.74], [4.85, 8.5, 10.74], [-1.47, 13.1, 10.83], [1.34, 5.13, 10.83], [-1.85, 9.87, 11.37], [0.96, 8.36, 11.37], [-3.16, 13.1, 11.78], [-0.35, 14.26, 11.78], [-1.88, 9.7, 13.24], [0.93, 8.54, 13.24], [-3.27, 12.89, 13.65], [-0.46, 14.46, 13.65], [-3.53, 9.69, 14.15], [4.89, 8.54, 14.15], [-1.54, 13.08, 14.23], [1.26, 5.16, 14.23], [-4.13, 11.39, 14.24], [-1.32, 15.96, 14.24], [2.53, 6.43, 15.68], [-0.28, 11.8, 15.68], [2.53, 8.78, 15.68], [-0.28, 9.46, 15.68], [0.76, 6.84, 17.12], [-2.05, 11.39, 17.12], [-1.82, 14.28, 17.12], [0.99, 3.96, 17.12], [0.17, 8.54, 17.21], [-2.64, 9.69, 17.21], [-0.09, 14.46, 17.7], [-2.9, 12.89, 17.7], [4.14, 8.54, 18.11], [-4.29, 9.7, 18.11], [-0.21, 14.26, 19.57], [-3.03, 13.05, 19.57], [4.01, 8.24, 19.95], [-4.41, 9.9, 19.97], [-1.87, 14.21, 20.47], [0.93, 4.0, 20.52], [0.06, 8.62, 20.64], [-2.76, 9.55, 20.72], [3.09, 6.77, 20.46], [0.36, 2.28, 20.52], [-1.32, 10.88, 22.03], [1.42, 7.36, 22.0], [-1.36, 13.22, 21.96], [1.5, 4.98, 22.0], [-3.28, 11.45, 23.21], [-0.6, 15.92, 22.8], [-0.24, 9.54, 23.82], [2.69, 8.53, 23.7], [2.04, 4.11, 23.53], [-0.87, 14.24, 23.39], [-4.28, 10.2, 24.05], [4.5, 8.19, 23.84], [0.55, 4.61, 24.59], [-2.28, 14.02, 24.64], [2.09, 14.41, 7.02], [-0.72, 3.83, 7.03], [-4.9, 8.23, 7.72], [3.53, 10.0, 7.72], [0.45, 14.13, 7.7], [-2.36, 4.1, 7.69], [-3.14, 8.51, 7.84], [-0.33, 0.6, 7.84], [-0.23, 6.77, 7.9], [2.58, 11.46, 7.9], [0.81, 11.19, 9.36], [-2.0, 7.04, 9.36], [0.5, 13.41, 9.46], [-2.31, 4.82, 9.46], [-1.01, 2.23, 10.73], [-3.82, 6.89, 10.73], [2.04, 9.74, 10.74], [-0.77, 8.5, 10.74], [-1.47, 3.98, 10.83], [1.34, 14.25, 10.83], [3.77, 9.87, 11.37], [-4.66, 8.36, 11.37], [2.46, 13.1, 11.78], [-0.35, 5.14, 11.78], [3.73, 9.7, 13.24], [-4.69, 8.54, 13.24], [2.35, 12.89, 13.65], [-0.46, 5.34, 13.65], [2.08, 9.69, 14.15], [-0.73, 8.54, 14.15], [-1.54, 3.96, 14.23], [1.26, 14.28, 14.23], [1.49, 11.39, 14.24], [-1.32, 6.84, 14.24], [-3.09, 6.43, 15.68], [-0.28, 2.69, 15.68], [-3.09, 8.78, 15.68], [5.34, 9.46, 15.68], [0.76, 15.96, 17.12], [3.57, 11.39, 17.12], [-1.82, 5.16, 17.12], [0.99, 13.08, 17.12], [0.17, 17.66, 17.21], [2.98, 9.69, 17.21], [-0.09, 5.34, 17.7], [2.72, 12.89, 17.7], [-1.48, 8.54, 18.11], [1.33, 9.7, 18.11], [-0.19, 5.15, 19.56], [2.63, 13.01, 19.57], [-1.61, 8.29, 19.97], [1.19, 9.92, 19.96], [-1.85, 5.1, 20.45], [0.96, 13.1, 20.45], [0.11, 17.63, 20.49], [2.86, 9.56, 20.6], [-2.5, 6.77, 20.41], [0.33, 11.42, 20.5], [4.11, 10.96, 21.85], [-4.18, 7.3, 21.87], [-1.19, 4.13, 21.88], [1.58, 14.04, 21.91], [2.13, 11.3, 23.1], [-0.71, 6.88, 22.96], [-0.24, 0.58, 23.27], [-3.3, 8.53, 23.97], [1.94, 13.07, 23.45], [-0.77, 5.11, 23.38], [1.58, 9.95, 24.24], [-1.43, 8.14, 24.06], [0.45, 13.5, 24.44], [-2.3, 4.72, 24.38], [-1.97, 7.21, 36.26], [-1.97, 9.28, 35.39], [-1.98, 3.24, 35.54], [-0.1, 6.37, 35.51], [-0.1, 8.42, 34.69], [-1.97, 9.74, 33.25], [-0.1, 2.76, 32.56], [-1.97, 5.79, 32.62], [-0.1, 8.9, 32.46], [3.65, 11.02, 31.76], [-0.11, 3.25, 30.33], [-0.1, 5.38, 29.61], [-2.12, 8.43, 29.59], [3.64, 11.47, 29.55], [-1.99, 4.46, 28.74], [-0.11, 5.94, 27.46], [-0.04, 8.12, 27.02], [-2.07, 10.84, 26.82], [-1.9, 5.05, 26.51], [-1.7, 7.32, 25.75], [1.78, 7.21, 36.26], [1.78, 9.28, 35.39], [1.77, 3.24, 35.54], [3.65, 6.37, 35.51], [3.65, 8.42, 34.69], [1.78, 9.74, 33.25], [-1.97, 11.88, 32.56], [1.78, 5.79, 32.62], [3.65, 8.9, 32.46], [-3.84, 11.02, 31.76], [-1.95, 12.4, 30.37], [-1.94, 14.52, 29.6], [1.8, 8.23, 29.86], [-3.81, 11.54, 29.57], [1.8, 4.54, 28.8], [-1.89, 15.11, 27.43], [3.61, 8.14, 26.93], [1.81, 11.01, 26.77], [1.8, 5.2, 26.5], [1.76, 7.39, 26.15], [-0.09, 16.33, 36.26], [5.52, 9.28, 35.39], [-0.1, 12.36, 35.54], [-3.84, 6.37, 35.51], [-3.84, 8.42, 34.69], [-0.1, 0.62, 33.25], [1.78, 11.88, 32.56], [-0.09, 14.91, 32.62], [-3.84, 8.9, 32.46], [-0.1, 11.02, 31.76], [1.78, 12.38, 30.33], [1.77, 14.5, 29.48], [0.01, 17.49, 29.63], [-0.1, 11.48, 29.56], [-0.08, 13.58, 28.75], [1.72, 15.04, 27.11], [-3.85, 7.98, 26.24], [0.43, 1.84, 26.58], [-0.2, 14.02, 26.51], [-0.38, 16.68, 25.52]], "largest_force_eV_per_A": 0.02}, "notes_on_the_results": {"warnings": ["The slab of CaGa₄O₇ carries a field, by which its levels are put 0.21 eV lower at the interface than in its middle. The values are less sure for that."]}, "run_times": ["structure search with the learned potential PET-MAD and D3 (204 atoms): 859 s on 16 vCPUs (AMD EPYC).", "r²SCAN+rVV10 potentials and edges of a bulk crystal in our DFT code (24 atoms): 10 s on 16 vCPUs (AMD EPYC).", "HSE06 band edges of a bulk crystal in our DFT code (24 atoms): 11 s on 60 vCPUs (AMD EPYC).", "r²SCAN+rVV10 relaxation of a slab in our DFT code, 8 runs (60 to 204 atoms): 314 to 5,868 s each on 16 vCPUs (Intel Xeon).", "r²SCAN+rVV10 single point of a slab in our DFT code, 3 runs (204 atoms): 535 to 744 s each on 60 vCPUs (AMD EPYC).", "r²SCAN+rVV10 relaxation of a slab in our DFT code, 3 runs (144 atoms): 118 to 148 s each on 16 vCPUs (AMD EPYC, Intel Xeon).", "r²SCAN+rVV10 single point of a slab in our DFT code, 3 runs (144 atoms): 159 to 695 s each on 16 vCPUs (AMD EPYC, Intel Xeon).", "r²SCAN+rVV10 single point of a slab in our DFT code (60 atoms): 234 s on 16 vCPUs (Intel Xeon)."]}